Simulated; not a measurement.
{"series": "Core-level shifts of the host's atoms around an interstitial guest next to a vacancy of P in zinc-blende GaP", "what_changes": "the guest and the charge, and with them at times the shape or the kind of site", "about": "These values are gathered from the members' own records, and the series may have further members that aren't given here. A pair of members is compared in the methods that have both. The methods disagree on it if two put it in opposite orders, each by more than any stated margin, and it's otherwise too close to tell if one is within that margin. Signs are counted likewise. A percentage is null where the mean size is within the margin. Agreement between methods doesn't show that they're right.", "quantities": [{"quantity": "the Ga 2p shift of the defect's own Ga, or else of the one whose bonds it changes most, or if our count of bonds finds none, of the one within 5.5 Å that has the largest initial-state shift, against its own site in the perfect crystal (or, if it's on none, the mean of the sites), in eV", "methods_and_checks": ["Each is a ΔSCF shift in VASP, with a whole core hole, on r²SCAN's structure in a cell of 216 sites, and is positive for a higher binding energy. A small v is a vacancy. This method missed its lab check: r²SCAN's shifts of hosts' atoms were a mean 56% off those measured for the same bonds at surfaces, at interfaces and in films, mostly too large at charged defects and too small at neutral ones, and its shifts of guests were 89% off. That of Si–H in silicon had the wrong sign, and no metal's line was checked. With one k-point, atoms that should be alike beside a deep defect in silicon can differ in their places and shifts, and the most shifted of them is the one given. This host has shown the same error."], "members": [{"member": "v_P–H_i(+2)", "note": "The Ga is on or near a site of its own, 1.6 Å from the nearest part of the defect, and has 1 H at 1.63 Å and 3 P at 2.36 Å.", "r²SCAN": 0.48, "HSE06": 0.49, "PBEsol": 0.45}, {"member": "v_P–H_i(0)", "note": "The Ga is on or near a site of its own, 2.0 Å from the nearest part of the defect, and has 3 P at 2.38 to 2.56 Å and 1 Ga at 2.81 Å. Another Ga shifts the other way, by +0.36 eV in r²SCAN.", "r²SCAN": -0.29, "HSE06": -0.24, "PBEsol": -0.27}], "agreement": {"margin": 0.1, "all methods": {"on_each_member's_sign": {"agree": 2, "disagree": 0}, "on_each_pair's_order": {"agree": 1, "disagree": 0}}, "HSE06 against r²SCAN": {"on_each_member's_sign": {"agree": 2, "disagree": 0}, "on_each_pair's_order": {"agree": 1, "disagree": 0}, "mean_difference": 0.03, "mean_absolute_difference_as_percent_of_the_mean_size": 7.8, "mean_absolute_difference_in_changes_between_members_as_percent_of_their_mean_size": 5.2}, "PBEsol against r²SCAN": {"on_each_member's_sign": {"agree": 2, "disagree": 0}, "on_each_pair's_order": {"agree": 1, "disagree": 0}, "mean_difference": -0.005, "mean_absolute_difference_as_percent_of_the_mean_size": 6.5, "mean_absolute_difference_in_changes_between_members_as_percent_of_their_mean_size": 6.5}}}, {"quantity": "the P 2p shift of any P that is bonded to H, or else of the defect's own P, or else of the one whose bonds it changes most, or if our count of bonds finds none, of the one within 5.5 Å that has the largest initial-state shift, against its own site in the perfect crystal (or, if it's on none, the mean of the sites), in eV", "methods_and_checks": ["Each is a ΔSCF shift in VASP, with a whole core hole, on r²SCAN's structure in a cell of 216 sites, and is positive for a higher binding energy. A small v is a vacancy. This method missed its lab check: r²SCAN's shifts of hosts' atoms were a mean 56% off those measured for the same bonds at surfaces, at interfaces and in films, mostly too large at charged defects and too small at neutral ones, and its shifts of guests were 89% off. That of Si–H in silicon had the wrong sign, and no metal's line was checked. In our tests on a few gas molecules, the frozen core of this PAW file for P made P 2p shifts about 8% larger than all-electron ΔSCF's in PySCF. With one k-point, atoms that should be alike beside a deep defect in silicon can differ in their places and shifts, and the most shifted of them is the one given. This host has shown the same error."], "members": [{"member": "v_P–H_i(+2)", "note": "The P is on or near a site of its own, 3.9 Å from the nearest part of the defect, and has 4 Ga at 2.30 to 2.41 Å. It was chosen for its initial-state shift.", "r²SCAN": 0.74, "HSE06": 0.75, "PBEsol": 0.69}, {"member": "v_P–H_i(0)", "note": "The P is on or near a site of its own, 3.7 Å from the nearest part of the defect, and has 4 Ga at 2.37 to 2.41 Å. It was chosen for its initial-state shift.", "r²SCAN": 0.12, "HSE06": 0.13, "PBEsol": 0.09}], "agreement": {"margin": 0.1, "all methods": {"on_each_member's_sign": {"agree": 1, "disagree": 0, "too_close_to_tell": 1}, "on_each_pair's_order": {"agree": 1, "disagree": 0}}, "HSE06 against r²SCAN": {"on_each_member's_sign": {"agree": 2, "disagree": 0}, "on_each_pair's_order": {"agree": 1, "disagree": 0}, "mean_difference": 0.01, "mean_absolute_difference_as_percent_of_the_mean_size": 2.3, "mean_absolute_difference_in_changes_between_members_as_percent_of_their_mean_size": 0.0}, "PBEsol against r²SCAN": {"on_each_member's_sign": {"agree": 1, "disagree": 0, "too_close_to_tell": 1}, "on_each_pair's_order": {"agree": 1, "disagree": 0}, "mean_difference": -0.04, "mean_absolute_difference_as_percent_of_the_mean_size": 9.3, "mean_absolute_difference_in_changes_between_members_as_percent_of_their_mean_size": 3.2}}}]}